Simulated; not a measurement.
{"series": "The ideal strength of rock-salt TiN in tension along [1 0 0], with a guest on 1 of 8 N sites", "what_changes": "the guest", "about": "These values are gathered from the members' own records, and the series may have further members that aren't given here. A pair of members is compared in the methods that have both. The methods disagree on it if two put it in opposite orders, each by more than any stated margin, and it's otherwise too close to tell if one is within that margin. Signs are counted likewise. A percentage is null where the mean size is within the margin. Agreement between methods doesn't show that they're right.", "quantities": [{"quantity": "the peak stress, in GPa", "methods_and_checks": ["The ideal strength is the first peak of the true stress against the engineering strain, along a path that keeps the cell's periodicity and the symmetry that the load leaves. It is an upper bound for a crystal with no defects, and real ones usually fail far below it. But where a guest's first peak comes at under 65% of the strain of the pure host's, its path is followed on, and a clearly higher peak is given in its place, unless the cell keeps a strain of over 5% along the load, or a change in energy of over 0.2 eV, once it's unloaded from there. Each functional followed its own path in VASP 6.6.1 (a patched build). Earlier instabilities were tested only in the pure host. Values of this sort haven't been checked against measurements."], "members": [{"member": "B", "note": "Whether a distortion that the path forbids sets in earlier wasn't tested. In r²SCAN, in the pure host, the path becomes unstable at about 7.6% strain and 28.1 GPa, which is 83% of its highest stress of 34.1 in its own cell, by a soft phonon at q = (0.5, 0, -0.5). So the guest's cell may not reach its peak either.", "r2SCAN": 30.9, "PBEsol": 32.8, "RPBE": 25.8}, {"member": "C", "note": "Whether a distortion that the path forbids sets in earlier wasn't tested. In r²SCAN, in the pure host, the path becomes unstable at about 7.6% strain and 28.1 GPa, which is 83% of its highest stress of 34.1 in its own cell, by a soft phonon at q = (0.5, 0, -0.5). So the guest's cell may not reach its peak either.", "r2SCAN": 31.6, "PBEsol": 33.2, "RPBE": 26.2}, {"member": "O", "note": "Whether a distortion that the path forbids sets in earlier wasn't tested. In r²SCAN, in the pure host, the path becomes unstable at about 7.6% strain and 28.1 GPa, which is 83% of its highest stress of 34.1 in its own cell, by a soft phonon at q = (0.5, 0, -0.5). So the guest's cell may not reach its peak either.", "r2SCAN": 29.7, "PBEsol": 30.8, "RPBE": 24.3}, {"member": "F", "note": "Whether a distortion that the path forbids sets in earlier wasn't tested. In r²SCAN, in the pure host, the path becomes unstable at about 7.6% strain and 28.1 GPa, which is 83% of its highest stress of 34.1 in its own cell, by a soft phonon at q = (0.5, 0, -0.5). So the guest's cell may not reach its peak either.", "r2SCAN": 26.3, "PBEsol": 27.4, "RPBE": 21.3}, {"member": "Si", "note": "Whether a distortion that the path forbids sets in earlier wasn't tested. In r²SCAN, in the pure host, the path becomes unstable at about 7.6% strain and 28.1 GPa, which is 83% of its highest stress of 34.1 in its own cell, by a soft phonon at q = (0.5, 0, -0.5). So the guest's cell may not reach its peak either.", "r2SCAN": 29.1, "PBEsol": 31.0, "RPBE": 24.5}, {"member": "P", "note": "Whether a distortion that the path forbids sets in earlier wasn't tested. In r²SCAN, in the pure host, the path becomes unstable at about 7.6% strain and 28.1 GPa, which is 83% of its highest stress of 34.1 in its own cell, by a soft phonon at q = (0.5, 0, -0.5). So the guest's cell may not reach its peak either.", "r2SCAN": 30.2, "PBEsol": 31.9, "RPBE": 25.3}, {"member": "S", "note": "Whether a distortion that the path forbids sets in earlier wasn't tested. In r²SCAN, in the pure host, the path becomes unstable at about 7.6% strain and 28.1 GPa, which is 83% of its highest stress of 34.1 in its own cell, by a soft phonon at q = (0.5, 0, -0.5). So the guest's cell may not reach its peak either.", "r2SCAN": 29.4, "PBEsol": 30.9, "RPBE": 24.4}, {"member": "Cl", "note": "Whether a distortion that the path forbids sets in earlier wasn't tested. In r²SCAN, in the pure host, the path becomes unstable at about 7.6% strain and 28.1 GPa, which is 83% of its highest stress of 34.1 in its own cell, by a soft phonon at q = (0.5, 0, -0.5). So the guest's cell may not reach its peak either.", "r2SCAN": 26.3, "PBEsol": 27.7, "RPBE": 21.4}], "agreement": {"margin": 0.2, "all methods": {"on_each_member's_sign": {"agree": 8, "disagree": 0}, "on_each_pair's_order": {"agree": 24, "disagree": 0, "too_close_to_tell": 4}}, "PBEsol against r2SCAN": {"on_each_member's_sign": {"agree": 8, "disagree": 0}, "on_each_pair's_order": {"agree": 24, "disagree": 0, "too_close_to_tell": 4}, "mean_difference": 1.52, "mean_absolute_difference_as_percent_of_the_mean_size": 5.2, "mean_absolute_difference_in_changes_between_members_as_percent_of_their_mean_size": 16.6}, "RPBE against r2SCAN": {"on_each_member's_sign": {"agree": 8, "disagree": 0}, "on_each_pair's_order": {"agree": 24, "disagree": 0, "too_close_to_tell": 4}, "mean_difference": -5.04, "mean_absolute_difference_as_percent_of_the_mean_size": 17.3, "mean_absolute_difference_in_changes_between_members_as_percent_of_their_mean_size": 13.7}}}, {"quantity": "the peak stress's change from the pure host's, in per cent", "methods_and_checks": ["The ideal strength is the first peak of the true stress against the engineering strain, along a path that keeps the cell's periodicity and the symmetry that the load leaves. It is an upper bound for a crystal with no defects, and real ones usually fail far below it. But where a guest's first peak comes at under 65% of the strain of the pure host's, its path is followed on, and a clearly higher peak is given in its place, unless the cell keeps a strain of over 5% along the load, or a change in energy of over 0.2 eV, once it's unloaded from there. Each functional followed its own path in VASP 6.6.1 (a patched build). Earlier instabilities were tested only in the pure host. Values of this sort haven't been checked against measurements."], "members": [{"member": "B", "note": "Whether a distortion that the path forbids sets in earlier wasn't tested. In r²SCAN, in the pure host, the path becomes unstable at about 7.6% strain and 28.1 GPa, which is 83% of its highest stress of 34.1 in its own cell, by a soft phonon at q = (0.5, 0, -0.5). So the guest's cell may not reach its peak either.", "r2SCAN": -3.0}, {"member": "C", "note": "Whether a distortion that the path forbids sets in earlier wasn't tested. In r²SCAN, in the pure host, the path becomes unstable at about 7.6% strain and 28.1 GPa, which is 83% of its highest stress of 34.1 in its own cell, by a soft phonon at q = (0.5, 0, -0.5). So the guest's cell may not reach its peak either.", "r2SCAN": -0.7, "PBEsol": -0.3, "RPBE": -0.7}, {"member": "O", "note": "Whether a distortion that the path forbids sets in earlier wasn't tested. In r²SCAN, in the pure host, the path becomes unstable at about 7.6% strain and 28.1 GPa, which is 83% of its highest stress of 34.1 in its own cell, by a soft phonon at q = (0.5, 0, -0.5). So the guest's cell may not reach its peak either.", "RPBE": -8.0}, {"member": "F", "note": "Whether a distortion that the path forbids sets in earlier wasn't tested. In r²SCAN, in the pure host, the path becomes unstable at about 7.6% strain and 28.1 GPa, which is 83% of its highest stress of 34.1 in its own cell, by a soft phonon at q = (0.5, 0, -0.5). So the guest's cell may not reach its peak either.", "r2SCAN": -17.3, "PBEsol": -17.5, "RPBE": -19.4}, {"member": "Si", "note": "Whether a distortion that the path forbids sets in earlier wasn't tested. In r²SCAN, in the pure host, the path becomes unstable at about 7.6% strain and 28.1 GPa, which is 83% of its highest stress of 34.1 in its own cell, by a soft phonon at q = (0.5, 0, -0.5). So the guest's cell may not reach its peak either."}, {"member": "P", "note": "Whether a distortion that the path forbids sets in earlier wasn't tested. In r²SCAN, in the pure host, the path becomes unstable at about 7.6% strain and 28.1 GPa, which is 83% of its highest stress of 34.1 in its own cell, by a soft phonon at q = (0.5, 0, -0.5). So the guest's cell may not reach its peak either."}, {"member": "S", "note": "Whether a distortion that the path forbids sets in earlier wasn't tested. In r²SCAN, in the pure host, the path becomes unstable at about 7.6% strain and 28.1 GPa, which is 83% of its highest stress of 34.1 in its own cell, by a soft phonon at q = (0.5, 0, -0.5). So the guest's cell may not reach its peak either."}, {"member": "Cl", "note": "Whether a distortion that the path forbids sets in earlier wasn't tested. In r²SCAN, in the pure host, the path becomes unstable at about 7.6% strain and 28.1 GPa, which is 83% of its highest stress of 34.1 in its own cell, by a soft phonon at q = (0.5, 0, -0.5). So the guest's cell may not reach its peak either.", "r2SCAN": -17.4, "PBEsol": -16.6, "RPBE": -19.2}]}]}